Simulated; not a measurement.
{"series": "Adsorption of EtOH on anatase TiO₂(001)", "what_changes": "how the surface is ended", "about": "These values are gathered from the members' own records, and the series may have further members that aren't given here. A pair of members is compared in the methods that have both. The methods disagree on it if two put it in opposite orders, each by more than any stated margin, and it's otherwise too close to tell if one is within that margin. Signs are counted likewise. A percentage is null where the mean size is within the margin. Agreement between methods doesn't show that they're right.", "quantities": [{"quantity": "adsorption energy, in eV", "methods_and_checks": ["Plane-wave PAW DFT, with one adsorbate in a periodic slab's cell. A learned potential proposed the poses, r²SCAN+rVV10 relaxed the best, and the other functionals took its lowest structure, which they relaxed again on metals and left as it was elsewhere, so another form may be lower in them. Each value is for the lowest structure found in which the adsorbate stays whole, counted from the clean slab and the free adsorbate, and is negative for binding. A member that reacted in every start, or in effect in its lowest structure, is missing. Reactions weren't searched for and no barrier was calculated, so a member with no remark on a lower product may be only metastable too. Members can also differ in their cell, as each one's coverage shows, and unlike surfaces in their slab's thickness and in how fully they're ended."], "members": [{"member": "bare anatase TiO₂(001)", "note": "0.8 per nm²; O bonded to the surface's Ti at 2.10 Å, with 1 Ti–O bond of the slab opened; counted from a metastable form of the clean slab; the search also met a lower product of a reaction, at -2.40 eV in r²SCAN+rVV10", "r²SCAN+rVV10": -1.19, "rev-vdW-DF2": -1.02, "RPBE-D3": -1.04, "HSE06-D3": -1.29, "ωB97M-V": -1.26}, {"member": "fluorinated anatase TiO₂(001), with 4.7 terminal F per nm²", "note": "0.8 per nm²; O bonded to the surface's Ti at 2.05 Å, hydrogen-bonded; its class is unchecked against measurements", "r²SCAN+rVV10": -1.34, "rev-vdW-DF2": -1.11, "RPBE-D3": -0.91, "HSE06-D3": -1.1, "ωB97M-V": -1.29}, {"member": "hydroxylated anatase TiO₂(001), with 4.7 terminal OH per nm²", "note": "0.8 per nm²; O bonded to the surface's Ti at 2.16 Å; its class is unchecked against measurements", "r²SCAN+rVV10": -0.87, "rev-vdW-DF2": -0.69, "RPBE-D3": -0.62, "HSE06-D3": -0.84, "ωB97M-V": -0.88}], "agreement": {"margin": 0.05, "all methods": {"on_each_member's_sign": {"agree": 3, "disagree": 0}, "on_each_pair's_order": {"agree": 2, "disagree": 1}}, "rev-vdW-DF2 against r²SCAN+rVV10": {"on_each_member's_sign": {"agree": 3, "disagree": 0}, "on_each_pair's_order": {"agree": 3, "disagree": 0}, "mean_difference": 0.193, "mean_absolute_difference_as_percent_of_the_mean_size": 17.1, "mean_absolute_difference_in_changes_between_members_as_percent_of_their_mean_size": 12.8}, "RPBE-D3 against r²SCAN+rVV10": {"on_each_member's_sign": {"agree": 3, "disagree": 0}, "on_each_pair's_order": {"agree": 2, "disagree": 1}, "mean_difference": 0.277, "mean_absolute_difference_as_percent_of_the_mean_size": 24.4, "mean_absolute_difference_in_changes_between_members_as_percent_of_their_mean_size": 59.6}, "HSE06-D3 against r²SCAN+rVV10": {"on_each_member's_sign": {"agree": 3, "disagree": 0}, "on_each_pair's_order": {"agree": 2, "disagree": 1}, "mean_difference": 0.0567, "mean_absolute_difference_as_percent_of_the_mean_size": 10.9, "mean_absolute_difference_in_changes_between_members_as_percent_of_their_mean_size": 72.3}, "ωB97M-V against r²SCAN+rVV10": {"on_each_member's_sign": {"agree": 3, "disagree": 0}, "on_each_pair's_order": {"agree": 2, "disagree": 0, "too_close_to_tell": 1}, "mean_difference": -0.01, "mean_absolute_difference_as_percent_of_the_mean_size": 3.8, "mean_absolute_difference_in_changes_between_members_as_percent_of_their_mean_size": 25.5}}}]}